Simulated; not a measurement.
{"formula": "Pa2ZnSi3", "space_group": "P-6m2", "property": "magnetic ground state among collinear orders", "method": {"name": "r²SCAN", "program": "dft", "known_error": "On compounds of Ce, Yb and the actinides in our tests, it told rightly whether a magnet has a net moment or is an antiferromagnet in 29 of 41, and gave moments to 30 of 43 that have no magnetic order. Its competing phases and elements may have used any of our builds. Put on one zero, their energies agreed within 0.13 meV per atom in nine of ten, but about one magnetic run in fifty ended in another state."}, "notes": ["The moments are spins alone, and a site's is that within a sphere whose radius is about 0.4 of its atom's shortest bond.", "The values leave out spin–orbit coupling.", "Few compounds of Pa have been made, so a missing competing phase is likelier than usual.", "DFT can miss strong correlation in the 5f bands of protactinium, so the real states at the Fermi level may be quite different."], "caution": "Some of these results are doubtful; see the notes after them.", "values": {"magnetic_order": "antiferromagnetic", "kind_of_order_is_decided_in_this_method": false, "net_moment_μB_per_formula_unit": 0.0, "site_moments_μB": {"Pa": [0.16, -0.16]}, "list_of_orders": [{"order": "the ground state's order (spins opposed in all of the Pa–Pa pairs at 3.76 Å)", "energy_meV_per_magnetic_atom": -3.1}, {"order": "parallel spins", "energy_meV_per_magnetic_atom": 0}, {"order": "no moments", "energy_meV_per_magnetic_atom": 1.7}]}, "structure": {"cell": {"a": 4.056, "c": 7.959}, "sites": [["Pa", "2g", 0, 0, 0.264], ["Zn", "1c", "1/3", "2/3", 0], ["Si", "1d", "1/3", "2/3", 0.5], ["Si", "1e", "2/3", "1/3", 0], ["Si", "1f", "2/3", "1/3", 0.5]], "relaxed_in": "r²SCAN", "starting_structure": "a guess, made by putting other elements into another crystal's structure, and relaxing or resizing it with learned potentials"}, "ground_state": {"method": "r²SCAN", "program": "dft", "energy_above_hull_meV_per_atom": 0}, "notes_on_the_results": {"notes": ["By their coarse meshes of k-points, the list's energies can be several meV off.", "The magnetic order is undecided, since the lowest states are too close to rank with confidence. The values are for one of them. Spins are opposed in all of the Pa–Pa pairs at 3.76 Å and in none at 4.06 Å. The spins form (001) layers 3.8 to 4.2 Å apart, two up and two down. DFT often gives a metal weak moments that the real one lacks, so this one's may not be real.", "This is the lowest state found from nine collinear starts. The list's distances and energies, per Pa, are from rougher runs with fewer k-points, on the structure relaxed from parallel spins. With the full k-points, and relaxed only where that promised a gain, this state lies 0.6 meV per Pa below the state without moments. Relaxing this order promised next to no gain, so its structure is the one to which the parallel start relaxed."]}}